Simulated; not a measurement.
{"material": "P4₂/nmc ZrO₂(100) on Pm-3m SrMnO₃(100)", "family": "junctions of semiconductors and insulators", "design": {"substrate": "SrMnO3", "film": "ZrO2 P4_2/nmc", "fit": 1}, "method": "One abrupt interface between two stoichiometric slabs in vacuum, at 0 K, with the film strained to the substrate. Indices are on the axes of each space group's standard setting. Each crystal was relaxed beforehand in r²SCAN+rVV10 in VASP. The learned potential PET-MAD ranked its faces and endings, and with D3 chose the arrangement, and but for magnetic metals and some other magnets set the film's thinning and inner displacements and each slab's far face, which DFT holds as they are. r²SCAN+rVV10 in our DFT code (PAW, 480 eV, dipole correction) relaxed up to 6 Å on each side of the interface, and the same atoms of each slab alone, for up to three pairs of endings. The values are those of the pair with the highest work of separation less the cost of its two cuts, which is the potential's less what the bare slabs gain in DFT. Band edges are those of the unstrained bulk crystals in HSE06, plus any spin–orbit shift from r²SCAN in VASP, lined up by the atoms' potentials in each slab's middle, and followed to the interface along any field there.", "check_against_measurements": {"summary": "The valence offsets were compared with published measurements on 103 pairs, whatever face was measured, and the conduction offsets on 40, many of them derived from measured gaps. They were 0.91 and 0.93 eV off (root mean square). Half of the valence offsets were within 0.38 eV, but 19 missed by over 1 eV, and the worst by 3.9 eV. Sorted afterwards, those with a face that is said to be made neutral by a partly filled plane, or with a warning of a field, did no better than predicting no change, and those with a gap of over 6 eV were about 1.2 eV off. The work and the dipole are unchecked. About a fifth of the library was added after this comparison: most of its magnets, ordered alloys and semimetals, every crystal of over 24 atoms, and those with Pr, Nd or a noble gas.", "properties": {"valence offset": {"bar": "missed, with a mean error in a change of 0.92 eV, against a bar of 0.35 and 1.76 for predicting no change", "least_change_taken_as_resolved": "0.95 eV"}, "conduction offset": {"bar": "missed, with a mean error in a change of 0.70 eV, against a bar of 0.35 and 1.42 for predicting no change", "least_change_taken_as_resolved": "0.95 eV"}}}, "known_limit": "Our DFT code often warns that a k-mesh, which is shifted off Γ, lacks the crystal's symmetry. For 107 bulk crystals with that warning, the HSE06 gaps were within 0.1 eV of VASP's. Its effect on the slabs is untested.", "warnings": ["HSE06 can miss a magnet's gap by over 1 eV. It makes those of iron(III)'s and chromium(III)'s oxides too wide, and those of manganese(II)'s compounds too narrow.", "Nothing tests how far the two crystals would react in time, or whether this interface could be grown. Other faces, endings or oxygen contents can give very different values."], "caution": "Some of these results are doubtful; see the notes after them.", "substrate": {"formula": "SrMnO3", "space_group": "Pm-3m", "lattice_lengths_A": [3.789, 3.789, 3.789], "face": "(100)", "cells_in_the_ending": 1, "outer_planes_before_relaxing": "Mn₂O₄, Sr₂O₂ at 1.9 Å", "on_the_relaxed_bare_face": "each element's outermost atom lies at a depth of 0.0 Å for O, 0.1 Å for Mn and 1.8 Å for Sr", "space_group_note": "The group is that without the spins. The cell was relaxed in a magnetic order of lower symmetry.", "hse06_gap_eV": 1.95, "r2scan_rvv10_gap_without_spin_orbit_coupling_eV": 0.97, "spin_orbit_coupling_included": false, "bare_ionisation_energy_eV": 7.92, "bare_electron_affinity_eV": 5.97}, "film": {"formula": "ZrO2", "space_group": "P4_2/nmc", "lattice_lengths_A": [3.596, 3.596, 5.201], "face": "(100)", "cells_in_the_ending": 1, "outer_planes_before_relaxing": "ZrO₂, ZrO₂ at 1.8 Å", "on_the_relaxed_bare_face": "each element's outermost atom lies at a depth of 0.0 Å for O and 0.4 Å for Zr", "note": "The lattice lengths are the unstrained crystal's, and the bare levels the strained film's.", "hse06_gap_eV": 5.69, "r2scan_rvv10_gap_without_spin_orbit_coupling_eV": 4.58, "spin_orbit_coupling_included": true, "bare_ionisation_energy_eV": 7.36, "bare_electron_affinity_eV": 1.66}, "fit": "3 cells of ZrO₂(100) on 2 of SrMnO₃(100), with [001] along [011], in 57.4 Å² and 219 atoms; the film is strained by +3.0% and −0.7% in the plane and +0.1% along its normal", "values": {"valence_offset_eV": -1.03, "conduction_offset_eV": 2.71, "work_of_separation_J_per_m2": 2.22, "shortest_distance_across_A": 1.91, "interface_dipole_eV": -1.59, "alignment": "straddling (type I), with the lower conduction edge in SrMnO₃ and the higher valence edge in SrMnO₃"}, "standard_errors": {}, "definitions": {"valence_offset_eV": "The film's valence edge less the substrate's.", "conduction_offset_eV": "The film's conduction edge less the substrate's.", "work_of_separation_J_per_m2": "The energy to part the interface into two relaxed slabs, with the film still strained.", "shortest_distance_across_A": "The shortest distance between an atom of the substrate and one of the film.", "interface_dipole_eV": "How far joining raises the film's levels against the substrate's, from where a common vacuum level puts them."}, "search": ["the learned potential PET-MAD, with D3's dispersion, relaxed 32 placings of 2 pairs of endings, and has a work of separation of 2.12 J/m² for this one", "SrMnO₃ ends, before relaxing and in one cell of its face, in Mn₂O₄, Sr₂O₂ at 1.9 Å", "ZrO₂ ends, before relaxing and in one cell of its face, in ZrO₂, ZrO₂ at 1.8 Å", "the potential has no spin, and was given Ge in place of Mn"], "other_endings": ["in the same DFT with SrMnO₃ ending in Sr₂O₂, Mn₂O₄ at 1.9 Å, which ranks 1.48 J/m² behind: valence offset −1.49 eV, conduction offset +2.25 eV, dipole +1.79 eV and work of separation 0.88 J/m², with a bare ionisation energy of 4.07 eV for SrMnO₃ and Zr–O nearest across (its joined cell's furthest atom, of O, moved 0.96 Å; less sure, for next to no gap in the joined cell, states deep in a bare slab's gap and the start of a reaction or of mixing)"], "bonding": "shortest distance across 1.91 Å (O–Mn, the film's atom first); contacts within 1.17 times their covalent radii and 0.7 Å of both atoms' shortest: O–Mn 7.0 per nm² at 1.91–2.05 Å, Zr–O 5.2 per nm² at 2.05–2.07 Å", "magnetism": ["bulk SrMnO₃ is antiferromagnetic, with 2.7 µB on Mn, which came lowest from 4 collinear starts in VASP's r²SCAN before it was relaxed, by 11 meV for each magnetic atom; longer and non-collinear orders weren't tried, and the real crystal's may differ", "in our DFT code's spheres, which differ from VASP's, its magnetic atoms nearest the interface have 2.2 to 2.3 µB on Mn, against 2.3 µB on Mn at the bare face; inside the slab they have 2.4 µB on Mn", "SrMnO₃'s cells are counted as magnetic ones, and its slab's moments needn't cancel", "SrMnO₃'s edges leave out spin–orbit coupling", "with spins started as in the bulk, the joined cell has 0.0 µB, and its parts 0.0"], "moments_of_the_structures_atoms_bohr_magnetons": [-0.0, 0.02, -0.0, -0.02, 2.39, -0.0, 0.0, -2.39, 0.0, -0.0, 0.0, -0.01, 0.0, 0.01, 2.39, 0.0, 0.0, -2.39, -0.0, 0.0, -0.0, -0.0, -0.0, 0.0, 2.38, 0.0, -0.0, -2.38, -0.0, -0.0, 0.0, -0.0, 0.0, -0.0, 2.38, 0.0, -0.0, -2.38, -0.0, 0.0, -0.0, 0.01, -0.0, 0.01, 2.33, -0.0, -0.02, -2.37, -0.01, 0.0, -0.0, 0.02, -0.0, 0.02, 2.29, -0.01, 0.01, -2.27, 0.01, 0.05, 0.0, 0.02, -0.0, -0.02, 2.39, -0.0, 0.0, -2.39, 0.0, -0.0, -0.0, -0.01, -0.0, 0.01, 2.39, -0.0, 0.0, -2.39, 0.0, -0.0, 0.0, -0.0, 0.0, 0.0, 2.38, -0.0, 0.0, -2.38, 0.0, -0.0, 0.0, -0.0, -0.0, 0.0, 2.38, -0.0, 0.0, -2.38, 0.0, -0.0, 0.0, -0.01, 0.0, -0.01, 2.37, -0.01, 0.01, -2.36, 0.01, -0.01, 0.0, -0.0, 0.0, -0.01, 2.24, 0.0, 0.03, -2.29, 0.02, -0.07, 0.0, -0.0, -0.0, 0.0, -0.0, -0.0, 0.0, -0.0, -0.0, 0.0, 0.0, -0.0, -0.0, 0.0, -0.0, -0.0, -0.0, -0.0, -0.0, 0.0, 0.0, 0.0, -0.0, 0.0, -0.0, -0.0, 0.0, 0.0, -0.0, -0.0, 0.0, 0.01, 0.0, 0.0, -0.0, -0.0, 0.0, -0.0, -0.0, 0.0, -0.0, -0.0, 0.0, -0.0, -0.0, 0.0, -0.0, -0.0, 0.0, -0.0, -0.0, 0.0, 0.0, 0.0, -0.0, -0.0, 0.0, -0.0, -0.0, -0.0, -0.0, 0.0, 0.0, -0.0, -0.0, -0.01, 0.0, -0.0, -0.0, 0.0, -0.0, -0.0, 0.0, -0.0, -0.0, 0.0, 0.0, -0.0, 0.0, -0.0, 0.0, 0.0, 0.0, -0.0, 0.0, -0.0, 0.0, -0.0, -0.0, 0.0, -0.0, 0.0, 0.0, -0.0, 0.0, -0.0, -0.0, -0.0, -0.02], "structure": {"cell_A": [[5.358, 0.0, 0.0], [0.0, 10.716, 0.0], [0.0, 0.0, 56.0]], "symbols": "Sr O Sr O Mn O O Mn O O Sr O Sr O Mn O O Mn O O Sr O Sr O Mn O O Mn O O Sr O Sr O Mn O O Mn O O Sr O Sr O Mn O O Mn O O Sr O Sr O Mn O O Mn O O Sr O Sr O Mn O O Mn O O Sr O Sr O Mn O O Mn O O Sr O Sr O Mn O O Mn O O Sr O Sr O Mn O O Mn O O Sr O Sr O Mn O O Mn O O Sr O Sr O Mn O O Mn O O Zr O O Zr O O Zr O O Zr O O Zr O O Zr O O Zr O O Zr O O Zr O O Zr O O Zr O O Zr O O Zr O O Zr O O Zr O O Zr O O Zr O O Zr O O Zr O O Zr O O Zr O O Zr O O Zr O O Zr O O Zr O O Zr O O Zr O O Zr O O Zr O O Zr O O Zr O O Zr O O Zr O O", "substrate_atoms": 120, "positions_from_the_learned_potential_A": [[2.68, 0.0, 7.38], [0.0, 10.71, 7.24], [0.0, 2.68, 7.38], [2.68, 2.68, 7.24], [0.0, 10.72, 9.11], [1.34, 4.02, 9.15], [1.34, 1.34, 9.15], [2.68, 2.68, 9.11], [4.02, 1.34, 9.15], [4.02, 4.02, 9.15], [5.36, 2.68, 11.06], [2.68, 2.68, 11.04], [2.68, 0.0, 11.06], [5.36, 10.72, 11.04], [2.68, 2.68, 12.94], [4.02, 1.34, 12.94], [4.02, 4.02, 12.94], [0.0, 0.0, 12.94], [1.34, 4.02, 12.94], [1.34, 1.34, 12.94], [2.68, -0.0, 14.84], [0.0, 0.0, 14.84], [-0.0, 2.68, 14.84], [2.68, 2.68, 14.84], [0.0, 0.0, 16.73], [1.34, 4.02, 16.73], [1.34, 1.34, 16.73], [2.68, 2.68, 16.73], [4.02, 1.34, 16.73], [4.02, 4.02, 16.73], [-0.0, 2.68, 18.63], [2.68, 2.68, 18.63], [2.68, -0.0, 18.63], [0.0, 0.0, 18.63], [2.68, 2.68, 20.52], [4.02, 1.34, 20.52], [4.02, 4.02, 20.52], [0.0, 0.0, 20.52], [1.34, 4.02, 20.52], [1.34, 1.34, 20.52], [2.68, -0.0, 22.42], [0.0, 0.0, 22.42], [-0.0, 2.68, 22.42], [2.68, 2.68, 22.42], [5.35, 0.02, 24.39], [1.38, 3.97, 24.41], [1.36, 1.38, 24.33], [2.69, 2.68, 24.23], [3.99, 1.36, 24.3], [4.0, 3.96, 24.35], [0.0, 2.8, 26.38], [2.86, 2.6, 26.67], [2.66, 0.11, 26.2], [5.34, 0.25, 26.24], [2.44, 2.41, 28.44], [3.85, 1.11, 28.68], [4.39, 4.58, 28.78], [5.31, 10.56, 28.22], [1.65, 4.08, 28.27], [1.05, 1.32, 28.33], [2.68, 5.36, 7.38], [0.0, 5.36, 7.24], [0.0, 8.04, 7.38], [2.68, 8.04, 7.24], [0.0, 5.36, 9.11], [1.34, 9.37, 9.15], [1.34, 6.7, 9.15], [2.68, 8.04, 9.11], [4.02, 6.7, 9.15], [4.02, 9.38, 9.15], [5.36, 8.04, 11.06], [2.68, 8.04, 11.04], [2.68, 5.36, 11.06], [5.36, 5.36, 11.04], [2.68, 8.04, 12.94], [4.02, 6.7, 12.94], [4.02, 9.38, 12.94], [-0.0, 5.36, 12.94], [1.34, 9.38, 12.94], [1.34, 6.7, 12.94], [2.68, 5.36, 14.84], [-0.0, 5.36, 14.84], [-0.0, 8.04, 14.84], [2.68, 8.04, 14.84], [-0.0, 5.36, 16.73], [1.34, 9.38, 16.73], [1.34, 6.7, 16.73], [2.68, 8.04, 16.73], [4.02, 6.7, 16.73], [4.02, 9.38, 16.73], [-0.0, 8.04, 18.63], [2.68, 8.04, 18.63], [2.68, 5.36, 18.63], [-0.0, 5.36, 18.63], [2.68, 8.04, 20.52], [4.02, 6.7, 20.52], [4.02, 9.38, 20.52], [-0.0, 5.36, 20.52], [1.34, 9.38, 20.52], [1.34, 6.7, 20.52], [2.68, 5.36, 22.42], [-0.0, 5.36, 22.42], [-0.0, 8.04, 22.42], [2.68, 8.04, 22.42], [0.0, 5.37, 24.35], [1.34, 9.38, 24.41], [1.35, 6.7, 24.26], [2.68, 8.01, 24.3], [4.01, 6.7, 24.22], [4.0, 9.39, 24.37], [5.34, 7.93, 26.19], [2.74, 7.79, 26.21], [2.74, 5.26, 26.33], [5.3, 5.36, 26.14], [2.59, 8.22, 27.95], [3.66, 7.3, 28.97], [3.99, 9.43, 27.72], [0.61, 5.39, 28.83], [1.32, 9.41, 27.87], [1.23, 6.81, 28.07], [3.6, 0.76, 48.39], [2.46, 2.55, 48.76], [4.95, 2.55, 48.69], [0.98, 2.55, 47.19], [2.17, 0.76, 46.93], [4.92, 0.76, 46.85], [4.17, 0.76, 44.91], [3.21, 2.55, 44.92], [0.51, 2.55, 45.09], [1.56, 2.55, 43.25], [2.59, 0.76, 43.24], [5.26, 0.76, 43.24], [4.25, 0.76, 41.45], [3.22, 2.54, 41.44], [0.54, 2.54, 41.45], [1.56, 2.55, 39.65], [2.59, 0.76, 39.65], [5.26, 0.76, 39.65], [4.25, 0.76, 37.85], [3.22, 2.54, 37.85], [0.54, 2.54, 37.85], [1.56, 2.55, 36.05], [2.59, 0.76, 36.05], [5.26, 0.76, 36.05], [4.2, 0.74, 34.35], [3.2, 2.53, 34.4], [0.48, 2.49, 34.24], [1.19, 2.57, 32.33], [2.35, 0.86, 32.34], [5.04, 0.58, 32.46], [3.82, 0.84, 30.78], [2.66, 2.66, 30.27], [5.18, 2.53, 30.87], [3.6, 4.33, 48.39], [2.46, 6.12, 48.76], [4.95, 6.12, 48.69], [0.98, 6.12, 47.19], [2.17, 4.33, 46.93], [4.92, 4.33, 46.85], [4.17, 4.34, 44.91], [3.21, 6.12, 44.92], [0.51, 6.12, 45.09], [1.56, 6.12, 43.25], [2.59, 4.33, 43.24], [5.26, 4.34, 43.24], [4.25, 4.33, 41.45], [3.22, 6.11, 41.44], [0.54, 6.11, 41.45], [1.56, 6.12, 39.65], [2.59, 4.33, 39.65], [5.26, 4.34, 39.65], [4.25, 4.33, 37.85], [3.22, 6.11, 37.85], [0.54, 6.11, 37.85], [1.56, 6.12, 36.05], [2.59, 4.33, 36.05], [5.26, 4.34, 36.05], [4.16, 4.3, 34.32], [3.17, 6.12, 34.18], [0.54, 6.26, 34.26], [1.53, 6.05, 32.43], [2.49, 4.14, 32.46], [5.21, 4.42, 32.58], [4.03, 4.32, 30.82], [3.21, 6.13, 31.19], [0.53, 5.69, 30.58], [3.6, 7.91, 48.39], [2.46, 9.69, 48.76], [4.95, 9.69, 48.69], [0.98, 9.69, 47.19], [2.17, 7.9, 46.93], [4.92, 7.91, 46.85], [4.17, 7.91, 44.91], [3.21, 9.69, 44.92], [0.51, 9.69, 45.09], [1.56, 9.69, 43.25], [2.59, 7.91, 43.24], [5.26, 7.91, 43.24], [4.25, 7.9, 41.45], [3.22, 9.69, 41.44], [0.54, 9.68, 41.45], [1.56, 9.69, 39.65], [2.59, 7.91, 39.65], [5.26, 7.91, 39.65], [4.25, 7.9, 37.85], [3.22, 9.69, 37.85], [0.54, 9.68, 37.85], [1.56, 9.69, 36.05], [2.59, 7.91, 36.05], [5.26, 7.91, 36.05], [4.26, 7.93, 34.28], [3.28, 9.68, 34.38], [0.59, 9.66, 34.22], [1.15, 9.75, 32.13], [2.34, 8.03, 32.45], [5.14, 8.05, 32.3], [3.75, 8.08, 30.82], [2.63, 9.76, 30.62], [5.22, 10.0, 30.21]], "relaxed_positions_A": [[2.68, 0.0, 7.38], [0.0, 10.71, 7.24], [0.0, 2.68, 7.38], [2.68, 2.68, 7.24], [0.0, 10.72, 9.11], [1.34, 4.02, 9.15], [1.34, 1.34, 9.15], [2.68, 2.68, 9.11], [4.02, 1.34, 9.15], [4.02, 4.02, 9.15], [5.36, 2.68, 11.06], [2.68, 2.68, 11.04], [2.68, 0.0, 11.06], [5.36, 10.72, 11.04], [2.68, 2.68, 12.94], [4.02, 1.34, 12.94], [4.02, 4.02, 12.94], [0.0, 0.0, 12.94], [1.34, 4.02, 12.94], [1.34, 1.34, 12.94], [2.68, 0.0, 14.84], [0.0, 0.0, 14.84], [0.0, 2.68, 14.84], [2.68, 2.68, 14.84], [0.0, 0.0, 16.73], [1.34, 4.02, 16.73], [1.34, 1.34, 16.73], [2.68, 2.68, 16.73], [4.02, 1.34, 16.73], [4.02, 4.02, 16.73], [0.0, 2.68, 18.63], [2.68, 2.68, 18.63], [2.68, 0.0, 18.63], [0.0, 0.0, 18.63], [2.68, 2.68, 20.52], [4.02, 1.34, 20.52], [4.02, 4.02, 20.52], [0.0, 0.0, 20.52], [1.34, 4.02, 20.52], [1.34, 1.34, 20.52], [2.68, 0.0, 22.42], [0.0, 0.0, 22.42], [0.0, 2.68, 22.42], [2.68, 2.68, 22.42], [5.35, 0.02, 24.3], [1.34, 4.02, 24.38], [1.34, 1.37, 24.26], [2.68, 2.69, 24.3], [4.01, 1.36, 24.23], [4.02, 4.02, 24.34], [-0.04, 2.74, 26.31], [2.75, 2.66, 26.26], [2.69, 0.1, 26.09], [5.3, 0.23, 26.12], [2.5, 2.56, 28.16], [3.9, 1.07, 28.3], [3.99, 3.92, 28.38], [5.41, 10.55, 27.94], [1.32, 4.0, 28.1], [1.25, 1.28, 28.02], [2.68, 5.36, 7.38], [0.0, 5.36, 7.24], [0.0, 8.04, 7.38], [2.68, 8.04, 7.24], [0.0, 5.36, 9.11], [1.34, 9.37, 9.15], [1.34, 6.7, 9.15], [2.68, 8.04, 9.11], [4.02, 6.7, 9.15], [4.02, 9.38, 9.15], [5.36, 8.04, 11.06], [2.68, 8.04, 11.04], [2.68, 5.36, 11.06], [5.36, 5.36, 11.04], [2.68, 8.04, 12.94], [4.02, 6.7, 12.94], [4.02, 9.38, 12.94], [0.0, 5.36, 12.94], [1.34, 9.38, 12.94], [1.34, 6.7, 12.94], [2.68, 5.36, 14.84], [0.0, 5.36, 14.84], [0.0, 8.04, 14.84], [2.68, 8.04, 14.84], [0.0, 5.36, 16.73], [1.34, 9.38, 16.73], [1.34, 6.7, 16.73], [2.68, 8.04, 16.73], [4.02, 6.7, 16.73], [4.02, 9.38, 16.73], [0.0, 8.04, 18.63], [2.68, 8.04, 18.63], [2.68, 5.36, 18.63], [0.0, 5.36, 18.63], [2.68, 8.04, 20.52], [4.02, 6.7, 20.52], [4.02, 9.38, 20.52], [0.0, 5.36, 20.52], [1.34, 9.38, 20.52], [1.34, 6.7, 20.52], [2.68, 5.36, 22.42], [0.0, 5.36, 22.42], [0.0, 8.04, 22.42], [2.68, 8.04, 22.42], [0.0, 5.35, 24.31], [1.35, 9.37, 24.36], [1.34, 6.67, 24.26], [2.69, 8.01, 24.3], [4.03, 6.68, 24.24], [4.02, 9.37, 24.33], [5.36, 7.93, 26.1], [2.72, 7.77, 26.14], [2.71, 5.29, 26.33], [5.3, 5.39, 26.3], [2.67, 8.24, 27.92], [4.07, 6.87, 28.34], [4.04, 9.35, 27.58], [0.18, 5.48, 28.22], [1.36, 9.39, 27.55], [1.41, 6.76, 28.14], [3.54, 0.33, 47.94], [2.4, 2.11, 48.31], [4.88, 2.12, 48.24], [0.92, 2.11, 46.73], [2.11, 0.33, 46.47], [4.85, 0.33, 46.4], [4.1, 0.33, 44.46], [3.14, 2.11, 44.47], [0.45, 2.12, 44.63], [1.5, 2.11, 42.79], [2.52, 0.33, 42.79], [5.2, 0.33, 42.79], [4.18, 0.32, 40.99], [3.15, 2.11, 40.99], [0.48, 2.11, 40.99], [1.5, 2.11, 39.19], [2.52, 0.33, 39.19], [5.2, 0.33, 39.19], [4.18, 0.32, 37.4], [3.15, 2.11, 37.39], [0.48, 2.11, 37.39], [1.5, 2.11, 35.6], [2.52, 0.33, 35.59], [5.2, 0.33, 35.59], [4.16, 0.3, 33.89], [3.12, 2.06, 33.87], [0.42, 2.07, 33.78], [1.18, 2.12, 31.88], [2.28, 0.3, 31.76], [4.97, 0.12, 32.03], [3.81, 0.45, 30.27], [2.53, 2.32, 30.05], [5.08, 2.11, 30.52], [3.54, 3.9, 47.94], [2.4, 5.69, 48.31], [4.88, 5.69, 48.24], [0.92, 5.68, 46.73], [2.11, 3.9, 46.47], [4.85, 3.9, 46.4], [4.1, 3.9, 44.46], [3.14, 5.69, 44.47], [0.45, 5.69, 44.63], [1.5, 5.69, 42.79], [2.52, 3.9, 42.79], [5.2, 3.9, 42.79], [4.18, 3.9, 40.99], [3.15, 5.68, 40.99], [0.48, 5.68, 40.99], [1.5, 5.69, 39.19], [2.52, 3.9, 39.19], [5.2, 3.9, 39.19], [4.18, 3.9, 37.4], [3.15, 5.68, 37.39], [0.48, 5.68, 37.39], [1.5, 5.69, 35.6], [2.52, 3.9, 35.59], [5.2, 3.9, 35.59], [4.06, 3.87, 33.87], [3.13, 5.7, 33.77], [0.47, 5.83, 33.83], [1.31, 5.66, 31.96], [2.4, 3.8, 32.14], [5.16, 4.04, 32.13], [3.92, 3.88, 30.43], [2.74, 5.58, 30.46], [0.02, 5.54, 30.12], [3.54, 7.47, 47.94], [2.4, 9.26, 48.31], [4.88, 9.26, 48.24], [0.92, 9.26, 46.73], [2.11, 7.47, 46.47], [4.85, 7.47, 46.4], [4.1, 7.47, 44.46], [3.14, 9.26, 44.47], [0.45, 9.26, 44.63], [1.5, 9.26, 42.79], [2.52, 7.47, 42.79], [5.2, 7.47, 42.79], [4.18, 7.47, 40.99], [3.15, 9.25, 40.99], [0.48, 9.25, 40.99], [1.5, 9.26, 39.19], [2.52, 7.47, 39.19], [5.2, 7.47, 39.19], [4.18, 7.47, 37.4], [3.15, 9.25, 37.39], [0.48, 9.25, 37.39], [1.5, 9.26, 35.6], [2.52, 7.47, 35.59], [5.2, 7.47, 35.59], [4.17, 7.51, 33.84], [3.2, 9.26, 33.94], [0.54, 9.21, 33.73], [1.13, 9.28, 31.64], [2.33, 7.56, 32.0], [5.09, 7.57, 31.85], [3.77, 7.25, 30.34], [2.73, 8.97, 29.84], [5.42, 9.94, 29.79]], "largest_force_eV_per_A": 0.073}, "notes_on_the_results": {"warnings": ["Alone, the slab of SrMnO₃ has states deep in its gap, as a face that isn't fully reconstructed does. Its bare levels, the dipole and the work may therefore be far from a real surface's, and so may the line-up where the crystals hardly bond."]}, "run_times": ["structure search with the learned potential PET-MAD and D3 (219 atoms): 767 s on 16 vCPUs (AMD EPYC).", "r²SCAN+rVV10 potentials and edges of a bulk crystal in our DFT code, 2 runs (6 to 10 atoms): 4 to 9 s each on 16 vCPUs (AMD EPYC).", "HSE06 band edges of a bulk crystal in our DFT code, 2 runs (6 to 10 atoms): 6 to 10 s each on 16 vCPUs (AMD EPYC).", "r²SCAN+rVV10 relaxation of a slab in our DFT code, 4 runs (219 atoms): 1,309 to 3,653 s each on 60 vCPUs (AMD EPYC, Intel Xeon).", "r²SCAN+rVV10 single point of a slab in our DFT code, 2 runs (219 atoms): 180 to 523 s each on 60 vCPUs (Intel Xeon).", "r²SCAN+rVV10 relaxation of a slab in our DFT code (120 atoms): 2,384 s on 16 vCPUs (Intel Xeon).", "r²SCAN+rVV10 single point of a slab in our DFT code, 2 runs (120 atoms): 745 to 1,333 s each on 16 vCPUs (AMD EPYC, Intel Xeon).", "r²SCAN+rVV10 relaxation of a slab in our DFT code (99 atoms): 135 s on 16 vCPUs (AMD EPYC).", "r²SCAN+rVV10 single point of a slab in our DFT code (99 atoms): 37 s on 16 vCPUs (AMD EPYC).", "r²SCAN+rVV10 relaxation of a slab in our DFT code (120 atoms): 2,192 s on 16 vCPUs (AMD EPYC)."]}